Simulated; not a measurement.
{"material": "Cm ScAl₃N₄(010) [wurtzite (11-20)] on P-3m1 CaCd₂As₂(0001)", "family": "junctions of semiconductors and insulators", "design": {"substrate": "CaCd2As2", "film": "ScAl3N4", "fit": 1}, "method": "One abrupt interface between two stoichiometric slabs in vacuum, at 0 K, with the film strained to the substrate. Indices are on the axes of each space group's standard setting. Each crystal was relaxed beforehand in r²SCAN+rVV10 in VASP. The learned potential PET-MAD ranked its faces and endings, and with D3 chose the arrangement, and but for magnetic metals and some other magnets set the film's thinning and inner displacements and each slab's far face, which DFT holds as they are. r²SCAN+rVV10 in our DFT code (PAW, 480 eV, dipole correction) relaxed up to 6 Å on each side of the interface, and the same atoms of each slab alone, for up to three pairs of endings. The values are those of the pair with the highest work of separation less the cost of its two cuts, which is the potential's less what the bare slabs gain in DFT. Band edges are those of the unstrained bulk crystals in HSE06, plus any spin–orbit shift from r²SCAN in VASP, lined up by the atoms' potentials in each slab's middle, and followed to the interface along any field there.", "check_against_measurements": {"summary": "The valence offsets were compared with published measurements on 103 pairs, whatever face was measured, and the conduction offsets on 40, many of them derived from measured gaps. They were 0.91 and 0.93 eV off (root mean square). Half of the valence offsets were within 0.38 eV, but 19 missed by over 1 eV, and the worst by 3.9 eV. Sorted afterwards, those with a face that is said to be made neutral by a partly filled plane, or with a warning of a field, did no better than predicting no change, and those with a gap of over 6 eV were about 1.2 eV off. The work and the dipole are unchecked. About a fifth of the library was added after this comparison: most of its magnets, ordered alloys and semimetals, every crystal of over 24 atoms, and those with Pr, Nd or a noble gas.", "properties": {"valence offset": {"bar": "missed, with a mean error in a change of 0.92 eV, against a bar of 0.35 and 1.76 for predicting no change", "least_change_taken_as_resolved": "0.95 eV"}, "conduction offset": {"bar": "missed, with a mean error in a change of 0.70 eV, against a bar of 0.35 and 1.42 for predicting no change", "least_change_taken_as_resolved": "0.95 eV"}}}, "known_limit": "Our DFT code often warns that a k-mesh, which is shifted off Γ, lacks the crystal's symmetry. For 107 bulk crystals with that warning, the HSE06 gaps were within 0.1 eV of VASP's. Its effect on the slabs is untested.", "warnings": ["ScAl₃N₄ is a small ordered cell, which stands for a crystal whose mixed atoms are usually disordered. Its gap and band edges may differ from a random one's by a few tenths of an eV.", "Nothing tests how far the two crystals would react in time, or whether this interface could be grown. Other faces, endings or oxygen contents can give very different values."], "substrate": {"formula": "CaCd2As2", "space_group": "P-3m1", "lattice_lengths_A": [4.398, 4.398, 7.155], "face": "(0001)", "cells_in_the_ending": 1, "outer_planes_before_relaxing": "Cd, As at 0.9 Å, Ca at 2.6 Å", "on_the_relaxed_bare_face": "each element's outermost atom lies at a depth of 0.0 Å for Cd, 0.6 Å for As and 2.4 Å for Ca", "hse06_gap_eV": 0.91, "r2scan_rvv10_gap_without_spin_orbit_coupling_eV": 0.77, "spin_orbit_coupling_included": true, "bare_ionisation_energy_eV": 4.22, "bare_electron_affinity_eV": 3.32}, "film": {"formula": "ScAl3N4", "space_group": "Cm", "lattice_lengths_A": [11.554, 3.202, 5.592], "face": "(010)", "cells_in_the_ending": 1, "outer_planes_before_relaxing": "ScAl₃N₄, ScAl₃N₄ at 1.6 Å", "on_the_relaxed_bare_face": "each element's outermost atom lies at a depth of 0.0 Å for Sc, 0.1 Å for N and 0.5 Å for Al", "note": "The lattice lengths are the unstrained crystal's, and the bare levels the strained film's.", "hse06_gap_eV": 5.04, "r2scan_rvv10_gap_without_spin_orbit_coupling_eV": 4.23, "spin_orbit_coupling_included": false, "bare_ionisation_energy_eV": 6.09, "bare_electron_affinity_eV": 1.05}, "fit": "2 cells of ScAl₃N₄(010) on 7 of CaCd₂As₂(0001), with [100] along [5-4-10], in 117.2 Å² and 332 atoms; the film is strained by +4.0% and −0.3% in the plane and −1.0% along its normal", "values": {"valence_offset_eV": -2.39, "conduction_offset_eV": 1.75, "work_of_separation_J_per_m2": 1.16, "shortest_distance_across_A": 2.24, "interface_dipole_eV": -0.52, "alignment": "straddling (type I), with the lower conduction edge in CaCd₂As₂ and the higher valence edge in CaCd₂As₂"}, "standard_errors": {}, "definitions": {"valence_offset_eV": "The film's valence edge less the substrate's.", "conduction_offset_eV": "The film's conduction edge less the substrate's.", "work_of_separation_J_per_m2": "The energy to part the interface into two relaxed slabs, with the film still strained.", "shortest_distance_across_A": "The shortest distance between an atom of the substrate and one of the film.", "interface_dipole_eV": "How far joining raises the film's levels against the substrate's, from where a common vacuum level puts them."}, "search": ["the learned potential PET-MAD, with D3's dispersion, relaxed 32 placings, and has a work of separation of 1.21 J/m² for this one", "CaCd₂As₂ ends, before relaxing and in one cell of its face, in Cd, As at 0.9 Å, Ca at 2.6 Å", "ScAl₃N₄ ends, before relaxing and in one cell of its face, in ScAl₃N₄, ScAl₃N₄ at 1.6 Å", "ScAl₃N₄'s indices are on its ordered cell's axes, and its (010) is the (11-20) face of its parent wurtzite"], "other_endings": [], "bonding": "shortest distance across 2.24 Å (N–Cd, the film's atom first); contacts within 1.17 times their covalent radii and 0.7 Å of both atoms' shortest: N–Cd 6.0 per nm² at 2.24–2.36 Å, Al–As 0.9 per nm² at 2.73 Å, Sc–As 1.7 per nm² at 2.84–2.91 Å, Al–Cd 2.6 per nm² at 2.86–2.93 Å", "structure": {"cell_A": [[-2.199, 11.425, 0.0], [-8.795, -7.617, 0.0], [0.0, 0.0, 60.48]], "symbols": "Cd As Ca As Cd Cd As Ca As Cd Cd As Ca As Cd Cd As Ca As Cd Cd As Ca As Cd Cd As Ca As Cd Cd As Ca As Cd Cd As Ca As Cd Cd As Ca As Cd Cd As Ca As Cd Cd As Ca As Cd Cd As Ca As Cd Cd As Ca As Cd Cd As Ca As Cd Cd As Ca As Cd Cd As Ca As Cd Cd As Ca As Cd Cd As Ca As Cd Cd As Ca As Cd Cd As Ca As Cd Cd As Ca As Cd Cd As Ca As Cd Cd As Ca As Cd Cd As Ca As Cd Cd As Ca As Cd Cd As Ca As Cd Cd As Ca As Cd Cd As Ca As Cd Sc Al Al Al N N N N Sc Al Al Al N N N N Sc Al Al Al N N N N Sc Al Al Al N N N N Sc Al Al Al N N N N Sc Al Al Al N N N N Sc Al Al Al N N N N Sc Al Al Al N N N N Sc Al Al Al N N N N Sc Al Al Al N N N N Sc Al Al Al N N N N Sc Al Al Al N N N N Sc Al Al Al N N N N Sc Al Al Al N N N N Sc Al Al Al N N N N Sc Al Al Al N N N N Sc Al Al Al N N N N Sc Al Al Al N N N N Sc Al Al Al N N N N Sc Al Al Al N N N N Sc Al Al Al N N N N Sc Al Al Al N N N N Sc Al Al Al N N N N Sc Al Al Al N N N N", "substrate_atoms": 140, "positions_from_the_learned_potential_A": [[-4.4, -2.54, 7.26], [-6.6, -1.27, 7.83], [-6.59, -3.8, 9.64], [-4.4, -2.54, 11.32], [-6.6, -1.27, 12.23], [-4.4, -2.54, 14.14], [-6.6, -1.27, 15.08], [-6.6, -3.81, 16.76], [-4.4, -2.54, 18.45], [-6.6, -1.27, 19.39], [-4.4, -2.54, 21.29], [-6.6, -1.27, 22.23], [-6.6, -3.81, 23.92], [-4.4, -2.54, 25.6], [-6.6, -1.27, 26.54], [-4.4, -2.54, 28.45], [-6.61, -1.27, 29.34], [-6.59, -3.8, 30.97], [-4.58, -2.57, 32.77], [-6.69, -0.94, 33.6], [-6.6, 1.27, 7.26], [-8.8, 2.54, 7.83], [-8.79, 0.0, 9.64], [-6.6, 1.27, 11.32], [-8.8, 2.54, 12.23], [-6.6, 1.27, 14.14], [-8.8, 2.54, 15.08], [-8.8, 0.0, 16.76], [-6.6, 1.27, 18.45], [-8.8, 2.54, 19.39], [-6.6, 1.27, 21.29], [-8.8, 2.54, 22.23], [-8.8, 0.0, 23.92], [-6.6, 1.27, 25.6], [-8.8, 2.54, 26.54], [-6.6, 1.27, 28.45], [-8.81, 2.55, 29.36], [-8.85, 0.03, 31.01], [-6.82, 1.38, 32.59], [-9.06, 2.5, 33.69], [-2.2, 1.27, 7.26], [-4.4, 2.54, 7.83], [-4.4, 0.0, 9.64], [-2.2, 1.27, 11.32], [-4.4, 2.54, 12.23], [-2.2, 1.27, 14.14], [-4.4, 2.54, 15.08], [-4.4, 0.0, 16.76], [-2.2, 1.27, 18.45], [-4.4, 2.54, 19.39], [-2.2, 1.27, 21.29], [-4.4, 2.54, 22.23], [-4.4, 0.0, 23.92], [-2.2, 1.27, 25.6], [-4.4, 2.54, 26.54], [-2.2, 1.27, 28.45], [-4.39, 2.55, 29.36], [-4.42, 0.02, 31.02], [-2.19, 1.27, 32.68], [-4.53, 2.45, 33.36], [-4.4, 5.08, 7.26], [-6.6, 6.35, 7.83], [-6.59, 3.81, 9.64], [-4.4, 5.08, 11.32], [-6.6, 6.35, 12.23], [-4.4, 5.08, 14.14], [-6.6, 6.35, 15.08], [-6.6, 3.81, 16.76], [-4.4, 5.08, 18.45], [-6.6, 6.35, 19.39], [-4.4, 5.08, 21.29], [-6.6, 6.35, 22.23], [-6.6, 3.81, 23.92], [-4.4, 5.08, 25.6], [-6.6, 6.35, 26.54], [-4.4, 5.08, 28.45], [-6.59, 6.35, 29.36], [-6.59, 3.82, 31.0], [-4.06, 5.04, 32.95], [-6.15, 6.4, 33.49], [-8.8, 5.08, 7.26], [-8.8, -5.08, 7.83], [-8.79, -7.61, 9.64], [-8.8, 5.08, 11.32], [-8.8, -5.08, 12.23], [-8.8, 5.08, 14.14], [-8.8, -5.08, 15.08], [0.0, 0.0, 16.76], [-8.8, 5.08, 18.45], [-8.8, -5.08, 19.39], [-8.8, 5.08, 21.29], [-8.8, -5.08, 22.23], [0.0, 0.0, 23.92], [-8.8, 5.08, 25.6], [-8.8, -5.08, 26.54], [-8.8, 5.08, 28.45], [-8.78, -5.09, 29.36], [-0.04, 0.02, 31.14], [-8.46, 4.94, 33.03], [-7.83, -4.67, 33.89], [-8.8, -2.54, 7.26], [-2.2, 6.35, 7.83], [-2.2, 3.81, 9.64], [-8.8, -2.54, 11.32], [-2.2, 6.35, 12.23], [-8.8, -2.54, 14.14], [-2.2, 6.35, 15.08], [-2.2, 3.81, 16.76], [-8.8, -2.54, 18.45], [-2.2, 6.35, 19.39], [-8.8, -2.54, 21.29], [-2.2, 6.35, 22.23], [-2.2, 3.81, 23.92], [-8.8, -2.54, 25.6], [-2.2, 6.35, 26.54], [-8.8, -2.54, 28.45], [-2.2, 6.33, 29.36], [-2.09, 3.76, 31.14], [-8.7, -2.55, 32.78], [-1.99, 6.48, 33.67], [-2.2, 8.89, 7.26], [-2.2, -1.27, 7.83], [-4.4, 7.62, 9.64], [-2.2, 8.89, 11.32], [-2.2, -1.27, 12.23], [-2.2, 8.89, 14.14], [-2.2, -1.27, 15.08], [-4.4, 7.62, 16.76], [-2.2, 8.89, 18.45], [-2.2, -1.27, 19.39], [-2.2, 8.89, 21.29], [-2.2, -1.27, 22.23], [-4.4, 7.62, 23.92], [-2.2, 8.89, 25.6], [-2.2, -1.27, 26.54], [-2.2, 8.89, 28.45], [-2.2, -1.27, 29.34], [-4.37, 7.63, 31.03], [-2.47, 8.92, 32.83], [-2.56, -1.19, 33.57], [-6.5, 2.71, 53.22], [-6.37, -0.17, 52.63], [-3.57, -1.11, 52.76], [-9.53, 3.62, 52.73], [-7.64, 1.08, 52.9], [-4.64, 0.35, 52.85], [-8.58, -6.56, 53.12], [-7.82, 4.14, 52.85], [-5.46, -3.05, 51.58], [-7.53, 5.29, 51.44], [-4.42, 4.69, 51.47], [-4.18, 1.52, 51.44], [-6.67, -4.76, 51.44], [-5.73, 6.17, 51.43], [-5.31, 3.02, 51.56], [-2.43, 2.35, 51.39], [-6.57, 2.72, 49.92], [-6.49, -0.39, 49.8], [-3.36, -1.07, 49.84], [-9.69, 3.42, 49.81], [-7.8, 1.01, 49.84], [-4.65, 0.44, 49.84], [-8.67, -6.53, 49.91], [-7.94, 4.29, 49.82], [-5.5, -3.0, 48.28], [-7.6, 5.32, 48.28], [-4.46, 4.65, 48.28], [-4.22, 1.5, 48.28], [-6.72, -4.7, 48.28], [-5.76, 6.15, 48.28], [-5.36, 2.99, 48.28], [-2.47, 2.39, 48.28], [-6.6, 2.71, 46.69], [-6.5, -0.39, 46.69], [-3.36, -1.07, 46.69], [-9.71, 3.4, 46.69], [-7.82, 1.01, 46.69], [-4.66, 0.43, 46.69], [-8.66, -6.53, 46.69], [-7.96, 4.29, 46.69], [-5.5, -3.0, 45.11], [-7.6, 5.32, 45.11], [-4.46, 4.65, 45.11], [-4.22, 1.5, 45.11], [-6.72, -4.7, 45.11], [-5.76, 6.15, 45.11], [-5.36, 2.99, 45.11], [-2.47, 2.39, 45.11], [-6.6, 2.71, 43.53], [-6.5, -0.39, 43.52], [-3.36, -1.07, 43.53], [-9.71, 3.4, 43.52], [-7.82, 1.01, 43.53], [-4.66, 0.43, 43.52], [-8.66, -6.53, 43.53], [-7.96, 4.29, 43.52], [-5.5, -3.0, 41.94], [-7.6, 5.32, 41.94], [-4.46, 4.65, 41.94], [-4.22, 1.5, 41.94], [-6.72, -4.7, 41.94], [-5.76, 6.15, 41.94], [-5.36, 2.99, 41.94], [-2.47, 2.39, 41.94], [-6.59, 2.71, 40.34], [-6.48, -0.4, 40.39], [-3.36, -1.07, 40.36], [-9.73, 3.42, 40.38], [-7.79, 1.0, 40.39], [-4.66, 0.43, 40.38], [-8.68, -6.52, 40.31], [-7.96, 4.28, 40.37], [-5.46, -3.04, 38.71], [-7.6, 5.32, 38.82], [-4.48, 4.66, 38.77], [-4.19, 1.51, 38.87], [-6.71, -4.72, 38.82], [-5.76, 6.16, 38.78], [-5.36, 2.99, 38.7], [-2.46, 2.41, 38.86], [-6.57, 2.72, 37.06], [-6.4, -0.42, 37.28], [-3.27, -1.08, 37.2], [-9.69, 3.45, 37.23], [-7.69, 0.97, 37.3], [-4.6, 0.39, 37.28], [-8.62, -6.5, 37.04], [-7.96, 4.27, 37.22], [-5.38, -2.94, 35.46], [-7.66, 5.46, 35.83], [-4.58, 4.65, 35.64], [-4.03, 1.68, 36.09], [-6.63, -4.54, 35.81], [-5.87, 6.03, 35.78], [-5.23, 2.91, 35.51], [-2.36, 2.23, 35.96], [-2.11, 6.52, 53.22], [-1.98, 3.64, 52.63], [-7.96, -4.92, 52.76], [-5.13, 7.43, 52.73], [-3.24, 4.89, 52.9], [-9.04, -3.46, 52.85], [-4.18, -2.76, 53.12], [-3.42, 7.95, 52.85], [-1.06, 0.76, 51.58], [-3.13, 9.1, 51.44], [-8.81, 0.88, 51.47], [-8.58, -2.29, 51.44], [-2.28, -0.95, 51.44], [-10.13, 2.36, 51.43], [-9.71, -0.79, 51.56], [-6.83, -1.46, 51.39], [-2.17, 6.52, 49.92], [-2.09, 3.42, 49.8], [-7.76, -4.88, 49.84], [-5.29, 7.22, 49.81], [-3.4, 4.81, 49.84], [-9.05, -3.36, 49.84], [-4.27, -2.72, 49.91], [-3.54, 8.1, 49.82], [-1.1, 0.81, 48.28], [-3.21, 9.13, 48.28], [-8.86, 0.84, 48.28], [-8.61, -2.31, 48.28], [-2.32, -0.9, 48.28], [-10.16, 2.34, 48.28], [-9.76, -0.82, 48.28], [-6.86, -1.42, 48.28], [-2.2, 6.52, 46.69], [-2.11, 3.42, 46.69], [-7.76, -4.88, 46.69], [-5.32, 7.21, 46.69], [-3.42, 4.82, 46.69], [-9.06, -3.38, 46.69], [-4.26, -2.72, 46.69], [-3.57, 8.1, 46.69], [-1.1, 0.81, 45.11], [-3.21, 9.13, 45.11], [-8.86, 0.84, 45.11], [-8.61, -2.31, 45.11], [-2.32, -0.9, 45.11], [-10.16, 2.34, 45.11], [-9.76, -0.82, 45.11], [-6.86, -1.42, 45.11], [-2.2, 6.52, 43.53], [-2.11, 3.42, 43.52], [-7.76, -4.88, 43.53], [-5.32, 7.21, 43.52], [-3.42, 4.82, 43.53], [-9.06, -3.38, 43.52], [-4.26, -2.72, 43.53], [-3.57, 8.1, 43.52], [-1.1, 0.81, 41.94], [-3.21, 9.13, 41.94], [-8.86, 0.84, 41.94], [-8.61, -2.31, 41.94], [-2.32, -0.9, 41.94], [-10.16, 2.34, 41.94], [-9.76, -0.82, 41.94], [-6.86, -1.42, 41.94], [-2.19, 6.51, 40.35], [-2.1, 3.43, 40.4], [-7.78, -4.87, 40.38], [-5.31, 7.21, 40.37], [-3.43, 4.82, 40.35], [-9.07, -3.36, 40.36], [-4.26, -2.72, 40.33], [-3.55, 8.09, 40.36], [-1.09, 0.83, 38.67], [-3.17, 9.12, 38.81], [-8.84, 0.86, 38.86], [-8.58, -2.28, 38.83], [-2.28, -0.91, 38.81], [-10.13, 2.34, 38.8], [-9.74, -0.79, 38.74], [-6.82, -1.45, 38.83], [-2.18, 6.46, 37.14], [-2.07, 3.44, 37.28], [-7.78, -4.84, 37.25], [-5.3, 7.2, 37.18], [-3.43, 4.8, 37.15], [-9.06, -3.34, 37.23], [-4.19, -2.7, 37.09], [-3.51, 8.06, 37.18], [-1.1, 0.89, 35.36], [-2.99, 9.25, 35.8], [-8.95, 0.73, 36.02], [-8.47, -2.22, 35.78], [-2.08, -0.87, 35.76], [-10.0, 2.21, 35.83], [-9.68, -0.85, 35.59], [-6.77, -1.5, 35.8]], "relaxed_positions_A": [[-4.4, -2.54, 7.26], [-6.6, -1.27, 7.83], [-6.59, -3.8, 9.64], [-4.4, -2.54, 11.32], [-6.6, -1.27, 12.23], [-4.4, -2.54, 14.14], [-6.6, -1.27, 15.08], [-6.6, -3.81, 16.76], [-4.4, -2.54, 18.45], [-6.6, -1.27, 19.39], [-4.4, -2.54, 21.29], [-6.6, -1.27, 22.23], [-6.6, -3.81, 23.92], [-4.4, -2.54, 25.6], [-6.6, -1.27, 26.54], [-4.4, -2.54, 28.45], [-6.61, -1.27, 29.36], [-6.59, -3.8, 30.99], [-4.57, -2.55, 32.77], [-6.67, -0.96, 33.61], [-6.6, 1.27, 7.26], [-8.8, 2.54, 7.83], [-8.79, 0.0, 9.64], [-6.6, 1.27, 11.32], [-8.8, 2.54, 12.23], [-6.6, 1.27, 14.14], [-8.8, 2.54, 15.08], [-8.8, 0.0, 16.76], [-6.6, 1.27, 18.45], [-8.8, 2.54, 19.39], [-6.6, 1.27, 21.29], [-8.8, 2.54, 22.23], [-8.8, 0.0, 23.92], [-6.6, 1.27, 25.6], [-8.8, 2.54, 26.54], [-6.6, 1.27, 28.45], [-8.81, 2.55, 29.38], [-8.85, 0.03, 31.03], [-6.84, 1.38, 32.65], [-9.06, 2.51, 33.71], [-2.2, 1.27, 7.26], [-4.4, 2.54, 7.83], [-4.4, 0.0, 9.64], [-2.2, 1.27, 11.32], [-4.4, 2.54, 12.23], [-2.2, 1.27, 14.14], [-4.4, 2.54, 15.08], [-4.4, 0.0, 16.76], [-2.2, 1.27, 18.45], [-4.4, 2.54, 19.39], [-2.2, 1.27, 21.29], [-4.4, 2.54, 22.23], [-4.4, 0.0, 23.92], [-2.2, 1.27, 25.6], [-4.4, 2.54, 26.54], [-2.2, 1.27, 28.45], [-4.39, 2.55, 29.38], [-4.41, 0.02, 31.03], [-2.17, 1.3, 32.72], [-4.53, 2.44, 33.37], [-4.4, 5.08, 7.26], [-6.6, 6.35, 7.83], [-6.59, 3.81, 9.64], [-4.4, 5.08, 11.32], [-6.6, 6.35, 12.23], [-4.4, 5.08, 14.14], [-6.6, 6.35, 15.08], [-6.6, 3.81, 16.76], [-4.4, 5.08, 18.45], [-6.6, 6.35, 19.39], [-4.4, 5.08, 21.29], [-6.6, 6.35, 22.23], [-6.6, 3.81, 23.92], [-4.4, 5.08, 25.6], [-6.6, 6.35, 26.54], [-4.4, 5.08, 28.45], [-6.59, 6.34, 29.39], [-6.6, 3.81, 31.02], [-4.06, 5.04, 32.98], [-6.13, 6.44, 33.52], [-8.8, 5.08, 7.26], [-8.8, -5.08, 7.83], [-8.79, -7.61, 9.64], [-8.8, 5.08, 11.32], [-8.8, -5.08, 12.23], [-8.8, 5.08, 14.14], [-8.8, -5.08, 15.08], [0.0, 0.0, 16.76], [-8.8, 5.08, 18.45], [-8.8, -5.08, 19.39], [-8.8, 5.08, 21.29], [-8.8, -5.08, 22.23], [0.0, 0.0, 23.92], [-8.8, 5.08, 25.6], [-8.8, -5.08, 26.54], [-8.8, 5.08, 28.45], [-8.78, -5.09, 29.38], [-0.07, -0.0, 31.13], [-8.43, 4.96, 33.13], [-7.87, -4.68, 33.95], [-8.8, -2.54, 7.26], [-2.2, 6.35, 7.83], [-2.2, 3.81, 9.64], [-8.8, -2.54, 11.32], [-2.2, 6.35, 12.23], [-8.8, -2.54, 14.14], [-2.2, 6.35, 15.08], [-2.2, 3.81, 16.76], [-8.8, -2.54, 18.45], [-2.2, 6.35, 19.39], [-8.8, -2.54, 21.29], [-2.2, 6.35, 22.23], [-2.2, 3.81, 23.92], [-8.8, -2.54, 25.6], [-2.2, 6.35, 26.54], [-8.8, -2.54, 28.45], [-2.2, 6.34, 29.38], [-2.1, 3.77, 31.13], [-8.69, -2.57, 32.8], [-1.98, 6.47, 33.69], [-2.2, 8.89, 7.26], [-2.2, -1.27, 7.83], [-4.4, 7.62, 9.64], [-2.2, 8.89, 11.32], [-2.2, -1.27, 12.23], [-2.2, 8.89, 14.14], [-2.2, -1.27, 15.08], [-4.4, 7.62, 16.76], [-2.2, 8.89, 18.45], [-2.2, -1.27, 19.39], [-2.2, 8.89, 21.29], [-2.2, -1.27, 22.23], [-4.4, 7.62, 23.92], [-2.2, 8.89, 25.6], [-2.2, -1.27, 26.54], [-2.2, 8.89, 28.45], [-2.2, -1.27, 29.36], [-4.36, 7.63, 31.03], [-2.48, 8.91, 32.87], [-2.56, -1.16, 33.59], [-6.51, 2.72, 53.24], [-6.38, -0.16, 52.66], [-3.57, -1.11, 52.78], [-9.54, 3.63, 52.75], [-7.64, 1.09, 52.93], [-4.64, 0.36, 52.88], [-8.59, -6.56, 53.15], [-7.82, 4.14, 52.88], [-5.47, -3.04, 51.6], [-7.53, 5.3, 51.46], [-4.42, 4.69, 51.49], [-4.19, 1.53, 51.46], [-6.68, -4.75, 51.46], [-5.73, 6.17, 51.45], [-5.32, 3.03, 51.58], [-2.44, 2.35, 51.42], [-6.57, 2.72, 49.95], [-6.49, -0.38, 49.83], [-3.37, -1.06, 49.87], [-9.7, 3.42, 49.84], [-7.81, 1.01, 49.86], [-4.66, 0.45, 49.87], [-8.67, -6.52, 49.93], [-7.94, 4.29, 49.85], [-5.5, -3.0, 48.3], [-7.61, 5.33, 48.3], [-4.47, 4.65, 48.3], [-4.22, 1.5, 48.3], [-6.73, -4.7, 48.3], [-5.77, 6.15, 48.3], [-5.36, 3.0, 48.3], [-2.47, 2.39, 48.3], [-6.6, 2.72, 46.72], [-6.51, -0.38, 46.72], [-3.37, -1.06, 46.72], [-9.72, 3.41, 46.72], [-7.83, 1.01, 46.72], [-4.67, 0.44, 46.72], [-8.66, -6.53, 46.72], [-7.97, 4.3, 46.72], [-5.5, -3.0, 45.14], [-7.61, 5.33, 45.13], [-4.47, 4.65, 45.14], [-4.22, 1.5, 45.13], [-6.73, -4.7, 45.14], [-5.77, 6.15, 45.13], [-5.36, 3.0, 45.14], [-2.47, 2.39, 45.13], [-6.6, 2.72, 43.55], [-6.51, -0.38, 43.55], [-3.37, -1.06, 43.55], [-9.72, 3.41, 43.55], [-7.83, 1.01, 43.55], [-4.67, 0.44, 43.55], [-8.66, -6.53, 43.55], [-7.97, 4.3, 43.55], [-5.5, -3.0, 41.97], [-7.61, 5.33, 41.97], [-4.47, 4.65, 41.97], [-4.22, 1.5, 41.97], [-6.73, -4.7, 41.97], [-5.77, 6.15, 41.97], [-5.36, 3.0, 41.97], [-2.47, 2.39, 41.97], [-6.58, 2.71, 40.35], [-6.49, -0.4, 40.4], [-3.36, -1.06, 40.38], [-9.73, 3.43, 40.39], [-7.79, 1.0, 40.42], [-4.67, 0.44, 40.4], [-8.7, -6.51, 40.34], [-7.96, 4.28, 40.4], [-5.45, -3.04, 38.71], [-7.6, 5.32, 38.83], [-4.48, 4.67, 38.78], [-4.19, 1.52, 38.88], [-6.71, -4.72, 38.86], [-5.76, 6.17, 38.81], [-5.37, 3.0, 38.72], [-2.46, 2.41, 38.9], [-6.55, 2.72, 37.05], [-6.4, -0.42, 37.29], [-3.26, -1.06, 37.22], [-9.67, 3.45, 37.24], [-7.69, 0.97, 37.32], [-4.6, 0.39, 37.3], [-8.58, -6.5, 37.07], [-7.93, 4.27, 37.24], [-5.36, -2.94, 35.47], [-7.65, 5.46, 35.82], [-4.57, 4.66, 35.63], [-4.01, 1.66, 36.08], [-6.61, -4.51, 35.87], [-5.86, 6.03, 35.8], [-5.2, 2.91, 35.54], [-2.33, 2.19, 36.03], [-2.11, 6.53, 53.24], [-1.98, 3.65, 52.66], [-7.97, -4.92, 52.78], [-5.14, 7.44, 52.75], [-3.25, 4.9, 52.93], [-9.04, -3.45, 52.88], [-4.19, -2.75, 53.15], [-3.43, 7.95, 52.88], [-1.07, 0.76, 51.6], [-3.13, 9.11, 51.46], [-8.82, 0.88, 51.49], [-8.59, -2.28, 51.46], [-2.28, -0.94, 51.46], [-10.13, 2.36, 51.45], [-9.72, -0.78, 51.58], [-6.83, -1.45, 51.42], [-2.18, 6.53, 49.95], [-2.1, 3.43, 49.83], [-7.77, -4.87, 49.87], [-5.3, 7.23, 49.84], [-3.41, 4.82, 49.86], [-9.06, -3.36, 49.87], [-4.28, -2.71, 49.93], [-3.55, 8.1, 49.85], [-1.1, 0.81, 48.3], [-3.21, 9.14, 48.3], [-8.87, 0.84, 48.3], [-8.62, -2.31, 48.3], [-2.33, -0.89, 48.3], [-10.17, 2.34, 48.3], [-9.76, -0.81, 48.3], [-6.87, -1.41, 48.3], [-2.2, 6.53, 46.72], [-2.11, 3.43, 46.72], [-7.77, -4.87, 46.72], [-5.32, 7.21, 46.72], [-3.43, 4.82, 46.72], [-9.07, -3.37, 46.72], [-4.27, -2.72, 46.72], [-3.57, 8.11, 46.72], [-1.1, 0.81, 45.14], [-3.21, 9.14, 45.13], [-8.87, 0.84, 45.14], [-8.62, -2.31, 45.13], [-2.33, -0.89, 45.14], [-10.17, 2.34, 45.13], [-9.76, -0.81, 45.14], [-6.87, -1.41, 45.13], [-2.2, 6.53, 43.55], [-2.11, 3.43, 43.55], [-7.77, -4.87, 43.55], [-5.32, 7.21, 43.55], [-3.43, 4.82, 43.55], [-9.07, -3.37, 43.55], [-4.27, -2.72, 43.55], [-3.57, 8.11, 43.55], [-1.1, 0.81, 41.97], [-3.21, 9.14, 41.97], [-8.87, 0.84, 41.97], [-8.62, -2.31, 41.97], [-2.33, -0.89, 41.97], [-10.17, 2.34, 41.97], [-9.76, -0.81, 41.97], [-6.87, -1.41, 41.97], [-2.19, 6.52, 40.36], [-2.11, 3.43, 40.42], [-7.79, -4.86, 40.4], [-5.32, 7.22, 40.39], [-3.43, 4.82, 40.37], [-9.07, -3.35, 40.39], [-4.28, -2.71, 40.36], [-3.56, 8.09, 40.39], [-1.09, 0.83, 38.66], [-3.17, 9.12, 38.82], [-8.84, 0.87, 38.86], [-8.58, -2.27, 38.84], [-2.27, -0.91, 38.83], [-10.14, 2.35, 38.83], [-9.75, -0.78, 38.76], [-6.82, -1.45, 38.85], [-2.17, 6.46, 37.14], [-2.07, 3.44, 37.31], [-7.76, -4.83, 37.28], [-5.29, 7.21, 37.19], [-3.42, 4.8, 37.17], [-9.06, -3.34, 37.26], [-4.18, -2.69, 37.12], [-3.5, 8.06, 37.2], [-1.07, 0.88, 35.38], [-2.97, 9.25, 35.8], [-8.92, 0.75, 36.0], [-8.46, -2.23, 35.79], [-2.06, -0.86, 35.8], [-9.99, 2.21, 35.86], [-9.66, -0.84, 35.61], [-6.76, -1.5, 35.82]], "largest_force_eV_per_A": 0.059}, "run_times": ["structure search with the learned potential PET-MAD and D3 (332 atoms): 1,038 s on 16 vCPUs (AMD EPYC).", "r²SCAN+rVV10 potentials and edges of a bulk crystal in our DFT code, 2 runs (5 to 8 atoms): 4 s each on 16 vCPUs (AMD EPYC).", "HSE06 band edges of a bulk crystal in our DFT code, 2 runs (5 to 8 atoms): 8 to 9 s each on 16 vCPUs (AMD EPYC).", "r²SCAN+rVV10 relaxation of a slab in our DFT code, 4 runs (140 to 332 atoms): 156 to 4,754 s each on 16 vCPUs (Intel Xeon).", "r²SCAN+rVV10 single point of a slab in our DFT code, 3 runs (140 to 332 atoms): 59 to 961 s each on 16 vCPUs (Intel Xeon)."]}